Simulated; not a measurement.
{"material": "Cmc2₁ Rb₂S₃(100) on F-43m SiC(110)", "family": "junctions of semiconductors and insulators", "design": {"substrate": "SiC", "film": "Rb2S3", "fit": 1}, "method": "One abrupt interface between two stoichiometric slabs in vacuum, at 0 K, with the film strained to the substrate. Indices are on the axes of each space group's standard setting. Each crystal was relaxed beforehand in r²SCAN+rVV10 in VASP. The learned potential PET-MAD ranked its faces and endings, and with D3 chose the arrangement, and but for magnetic metals and some other magnets set the film's thinning and inner displacements and each slab's far face, which DFT holds as they are. r²SCAN+rVV10 in our DFT code (PAW, 480 eV, dipole correction) relaxed up to 6 Å on each side of the interface, and the same atoms of each slab alone, for up to three pairs of endings. The values are those of the pair with the highest work of separation less the cost of its two cuts, which is the potential's less what the bare slabs gain in DFT. Band edges are those of the unstrained bulk crystals in HSE06, plus any spin–orbit shift from r²SCAN in VASP, lined up by the atoms' potentials in each slab's middle, and followed to the interface along any field there.", "check_against_measurements": {"summary": "The valence offsets were compared with published measurements on 103 pairs, whatever face was measured, and the conduction offsets on 40, many of them derived from measured gaps. They were 0.91 and 0.93 eV off (root mean square). Half of the valence offsets were within 0.38 eV, but 19 missed by over 1 eV, and the worst by 3.9 eV. Sorted afterwards, those with a face that is said to be made neutral by a partly filled plane, or with a warning of a field, did no better than predicting no change, and those with a gap of over 6 eV were about 1.2 eV off. The work and the dipole are unchecked. About a fifth of the library was added after this comparison: most of its magnets, ordered alloys and semimetals, every crystal of over 24 atoms, and those with Pr, Nd or a noble gas.", "properties": {"valence offset": {"bar": "missed, with a mean error in a change of 0.92 eV, against a bar of 0.35 and 1.76 for predicting no change", "least_change_taken_as_resolved": "0.95 eV"}, "conduction offset": {"bar": "missed, with a mean error in a change of 0.70 eV, against a bar of 0.35 and 1.42 for predicting no change", "least_change_taken_as_resolved": "0.95 eV"}}}, "known_limit": "Our DFT code often warns that a k-mesh, which is shifted off Γ, lacks the crystal's symmetry. For 107 bulk crystals with that warning, the HSE06 gaps were within 0.1 eV of VASP's. Its effect on the slabs is untested.", "warnings": ["Nothing tests how far the two crystals would react in time, or whether this interface could be grown. Other faces, endings or oxygen contents can give very different values."], "caution": "Some of these results are doubtful; see the notes after them.", "substrate": {"formula": "SiC", "space_group": "F-43m", "lattice_lengths_A": [4.35, 4.35, 4.35], "face": "(110)", "cells_in_the_ending": 1, "outer_planes_before_relaxing": "SiC, SiC at 1.5 Å", "on_the_relaxed_bare_face": "each element's outermost atom lies at a depth of 0.0 Å for C and 0.2 Å for Si", "hse06_gap_eV": 2.22, "r2scan_rvv10_gap_without_spin_orbit_coupling_eV": 1.68, "spin_orbit_coupling_included": false, "bare_ionisation_energy_eV": 6.72, "bare_electron_affinity_eV": 4.49}, "film": {"formula": "Rb2S3", "space_group": "Cmc2_1", "lattice_lengths_A": [7.463, 10.368, 7.638], "face": "(100)", "cells_in_the_ending": 1, "outer_planes_before_relaxing": "S₂, Rb₄S₂ at 1.7 Å", "on_the_relaxed_bare_face": "each element's outermost atom lies at a depth of 0.0 Å for S and 1.3 Å for Rb", "note": "The lattice lengths are the unstrained crystal's, and the bare levels the strained film's.", "hse06_gap_eV": 2.4, "r2scan_rvv10_gap_without_spin_orbit_coupling_eV": 1.59, "spin_orbit_coupling_included": true, "bare_ionisation_energy_eV": 5.29, "bare_electron_affinity_eV": 2.89}, "fit": "1 cell of Rb₂S₃(100) on 6 of SiC(110), with [001] along [1-1-1], in 80.3 Å² and 194 atoms; the film is strained by +2.8% and −1.4% in the plane and −0.8% along its normal", "values": {"valence_offset_eV": 0.21, "conduction_offset_eV": 0.39, "work_of_separation_J_per_m2": 0.91, "shortest_distance_across_A": 2.21, "interface_dipole_eV": -1.21, "alignment": "staggered (type II), with the lower conduction edge in SiC and the higher valence edge in Rb₂S₃"}, "standard_errors": {}, "definitions": {"valence_offset_eV": "The film's valence edge less the substrate's.", "conduction_offset_eV": "The film's conduction edge less the substrate's.", "work_of_separation_J_per_m2": "The energy to part the interface into two relaxed slabs, with the film still strained.", "shortest_distance_across_A": "The shortest distance between an atom of the substrate and one of the film.", "interface_dipole_eV": "How far joining raises the film's levels against the substrate's, from where a common vacuum level puts them."}, "search": ["the learned potential PET-MAD, with D3's dispersion, relaxed 32 placings, and has a work of separation of 0.95 J/m² for this one", "SiC ends, before relaxing and in one cell of its face, in SiC, SiC at 1.5 Å", "Rb₂S₃ ends, before relaxing and in one cell of its face, in S₂, Rb₄S₂ at 1.7 Å"], "other_endings": [], "bonding": "shortest distance across 2.21 Å (S–Si, the film's atom first); contacts within 1.17 times their covalent radii and 0.7 Å of both atoms' shortest: S–Si 2.5 per nm² at 2.21–2.25 Å, Rb–C 3.7 per nm² at 3.11–3.22 Å, Rb–Si 5.0 per nm² at 3.59–3.71 Å", "structure": {"cell_A": [[6.152, 4.35, 0.0], [-6.152, 8.701, 0.0], [0.0, 0.0, 50.4]], "symbols": "Si C Si C Si C Si C Si C Si C Si C Si C Si C Si C Si C Si C Si C Si C Si C Si C Si C Si C Si C Si C Si C Si C Si C Si C Si C Si C Si C Si C Si C Si C Si C Si C Si C Si C Si C Si C Si C Si C Si C Si C Si C Si C Si C Si C Si C Si C Si C Si C Si C Si C Si C Si C Si C Si C Si C Si C Si C Si C Si C Si C Si C Si C Si C Si C Si C Si C Si C Si C Si C Si C Si C Si C S S Rb Rb Rb Rb S S S S S S Rb Rb Rb Rb S S S S S S Rb Rb Rb Rb S S S S S S Rb Rb Rb Rb S S S S S S Rb Rb Rb Rb S S S S", "substrate_atoms": 144, "positions_from_the_learned_potential_A": [[-1.54, 6.3, 7.2], [-3.08, 5.48, 6.96], [-3.08, 4.35, 8.43], [-1.54, 7.64, 8.47], [-1.54, 6.52, 10.04], [-3.08, 5.43, 10.01], [-3.08, 4.35, 11.55], [-1.54, 7.62, 11.56], [-1.54, 6.53, 13.09], [-3.08, 5.44, 13.09], [3.08, 8.7, 14.63], [-1.54, 7.61, 14.63], [-1.54, 6.53, 16.17], [-3.08, 5.44, 16.17], [3.08, 8.7, 17.7], [-1.54, 7.61, 17.7], [-1.53, 6.53, 19.25], [-3.07, 5.44, 19.24], [3.07, 8.7, 20.76], [-1.54, 7.61, 20.8], [-1.53, 6.53, 22.4], [-3.07, 5.46, 22.35], [3.07, 8.41, 23.58], [-1.54, 7.68, 23.86], [-1.54, 10.65, 7.2], [-3.08, 9.83, 6.96], [-3.08, 8.7, 8.43], [4.61, 3.29, 8.47], [-1.54, 10.87, 10.04], [-3.08, 9.79, 10.01], [-3.08, 8.7, 11.55], [4.61, 3.27, 11.56], [-1.54, 10.88, 13.09], [-3.08, 9.79, 13.09], [-3.08, 8.7, 14.63], [-1.54, 11.96, 14.63], [-1.54, 10.88, 16.17], [-3.08, 9.79, 16.17], [-3.08, 8.7, 17.7], [-1.54, 11.96, 17.7], [-1.53, 10.87, 19.24], [-3.08, 9.79, 19.23], [-3.07, 8.7, 20.75], [-1.53, 11.96, 20.78], [-1.52, 10.88, 22.36], [-3.07, 9.83, 22.3], [-3.06, 8.5, 23.55], [4.61, 3.34, 23.84], [1.53, 1.95, 7.2], [-0.0, 1.13, 6.96], [-0.0, 0.0, 8.43], [1.54, 3.29, 8.47], [1.54, 2.17, 10.04], [-0.0, 1.08, 10.01], [-0.0, 0.0, 11.55], [1.54, 3.27, 11.56], [1.54, 2.18, 13.09], [-0.0, 1.09, 13.09], [0.0, 13.05, 14.63], [1.54, 3.26, 14.63], [1.54, 2.18, 16.17], [0.0, 1.09, 16.17], [-0.0, 13.05, 17.7], [1.54, 3.26, 17.7], [1.54, 2.18, 19.24], [0.0, 1.09, 19.23], [-6.15, 8.69, 20.74], [1.53, 3.27, 20.77], [1.54, 2.19, 22.34], [0.01, 1.12, 22.29], [0.0, 12.85, 23.54], [1.55, 3.26, 23.83], [1.53, 6.3, 7.2], [-0.0, 5.48, 6.96], [-0.0, 4.35, 8.43], [1.54, 7.64, 8.47], [1.54, 6.52, 10.04], [-0.0, 5.43, 10.01], [-0.0, 4.35, 11.55], [1.54, 7.62, 11.56], [1.54, 6.53, 13.09], [-0.0, 5.44, 13.09], [0.0, 4.35, 14.63], [1.54, 7.61, 14.63], [1.54, 6.53, 16.17], [0.0, 5.44, 16.17], [0.0, 4.35, 17.7], [1.54, 7.61, 17.7], [1.53, 6.53, 19.24], [-0.0, 5.44, 19.24], [-0.01, 4.35, 20.78], [1.53, 7.61, 20.78], [1.51, 6.51, 22.35], [-0.01, 5.43, 22.35], [-0.0, 4.22, 23.81], [1.52, 7.59, 23.83], [1.53, 10.65, 7.2], [-0.0, 9.83, 6.96], [-0.0, 8.7, 8.43], [-4.62, 7.64, 8.47], [1.54, 10.87, 10.04], [-0.0, 9.79, 10.01], [-0.0, 8.7, 11.55], [-4.62, 7.62, 11.56], [1.54, 10.88, 13.09], [-0.0, 9.79, 13.09], [0.0, 8.7, 14.63], [-4.61, 7.61, 14.63], [1.54, 10.88, 16.17], [0.0, 9.79, 16.17], [-0.0, 8.7, 17.7], [-4.61, 7.61, 17.7], [1.54, 10.87, 19.24], [-0.0, 9.79, 19.25], [-0.0, 8.7, 20.79], [-4.61, 7.61, 20.78], [1.54, 10.87, 22.36], [0.01, 9.8, 22.35], [0.02, 8.6, 23.84], [-4.61, 7.68, 23.85], [4.61, 6.3, 7.2], [3.07, 5.48, 6.96], [3.08, 4.35, 8.43], [-1.54, 3.29, 8.47], [4.61, 6.52, 10.04], [3.07, 5.43, 10.01], [3.08, 4.35, 11.55], [-1.54, 3.27, 11.56], [4.61, 6.53, 13.09], [3.08, 5.44, 13.09], [3.08, 4.35, 14.63], [-1.54, 3.26, 14.63], [4.61, 6.53, 16.17], [3.08, 5.44, 16.17], [3.08, 4.35, 17.7], [-1.54, 3.26, 17.7], [-1.54, 2.18, 19.24], [3.08, 5.45, 19.23], [3.07, 4.35, 20.74], [-1.54, 3.26, 20.78], [4.61, 6.53, 22.35], [3.07, 5.46, 22.29], [3.05, 4.13, 23.54], [-1.53, 3.25, 23.83], [0.26, 9.96, 43.44], [-0.37, 4.3, 43.43], [1.95, 2.96, 41.6], [-0.24, 12.58, 41.6], [1.36, 6.98, 42.12], [-2.8, 6.33, 42.11], [-1.22, 3.46, 41.75], [-0.82, 9.43, 41.76], [-0.64, 4.62, 40.11], [0.46, 9.58, 40.11], [3.45, 5.3, 39.82], [-3.69, 8.86, 39.82], [-1.15, 7.33, 38.12], [2.84, 8.19, 38.12], [-1.74, 11.14, 38.13], [0.08, 2.03, 38.12], [-4.43, 7.87, 38.12], [2.27, 4.93, 38.13], [-3.74, 8.92, 36.45], [3.48, 5.23, 36.45], [0.41, 9.58, 36.1], [-0.68, 4.57, 36.1], [1.92, 2.98, 34.42], [-0.23, 12.54, 34.42], [1.33, 6.79, 34.43], [-2.99, 6.38, 34.42], [-1.35, 3.52, 34.42], [-0.8, 9.28, 34.43], [-0.67, 4.57, 32.75], [0.41, 9.58, 32.75], [3.48, 5.23, 32.4], [-3.75, 8.92, 32.4], [-1.19, 7.32, 30.7], [2.83, 8.17, 30.79], [-1.75, 11.13, 30.78], [0.12, 2.06, 30.73], [-4.46, 7.9, 30.71], [2.3, 4.92, 30.7], [-3.73, 8.91, 29.03], [3.54, 5.19, 29.03], [0.44, 9.61, 28.8], [-0.7, 4.61, 28.78], [2.12, 2.89, 26.9], [-0.27, 12.54, 27.2], [2.02, 7.31, 26.93], [-2.81, 6.61, 26.62], [-0.98, 3.83, 26.9], [-0.81, 9.16, 27.21], [-0.02, 5.31, 25.71], [0.33, 9.92, 25.61]], "relaxed_positions_A": [[-1.54, 6.3, 7.2], [-3.08, 5.48, 6.96], [-3.08, 4.35, 8.43], [-1.54, 7.64, 8.47], [-1.54, 6.52, 10.04], [-3.08, 5.43, 10.01], [-3.08, 4.35, 11.55], [-1.54, 7.62, 11.56], [-1.54, 6.53, 13.09], [-3.08, 5.44, 13.09], [3.08, 8.7, 14.63], [-1.54, 7.61, 14.63], [-1.54, 6.53, 16.17], [-3.08, 5.44, 16.17], [3.08, 8.7, 17.7], [-1.54, 7.61, 17.7], [-1.53, 6.53, 19.26], [-3.08, 5.44, 19.25], [3.07, 8.69, 20.77], [-1.54, 7.6, 20.8], [-1.53, 6.53, 22.41], [-3.08, 5.45, 22.37], [3.07, 8.42, 23.61], [-1.55, 7.68, 23.88], [-1.54, 10.65, 7.2], [-3.08, 9.83, 6.96], [-3.08, 8.7, 8.43], [4.61, 3.29, 8.47], [-1.54, 10.87, 10.04], [-3.08, 9.79, 10.01], [-3.08, 8.7, 11.55], [4.61, 3.27, 11.56], [-1.54, 10.88, 13.09], [-3.08, 9.79, 13.09], [-3.08, 8.7, 14.63], [-1.54, 11.96, 14.63], [-1.54, 10.88, 16.17], [-3.08, 9.79, 16.17], [-3.08, 8.7, 17.7], [-1.54, 11.96, 17.7], [-1.53, 10.87, 19.25], [-3.08, 9.79, 19.24], [-3.07, 8.69, 20.76], [-1.53, 11.95, 20.79], [-1.52, 10.87, 22.37], [-3.07, 9.83, 22.31], [-3.06, 8.52, 23.59], [4.61, 3.33, 23.86], [1.53, 1.95, 7.2], [-0.0, 1.13, 6.96], [-0.0, 0.0, 8.43], [1.54, 3.29, 8.47], [1.54, 2.17, 10.04], [-0.0, 1.08, 10.01], [-0.0, 0.0, 11.55], [1.54, 3.27, 11.56], [1.54, 2.18, 13.09], [0.0, 1.09, 13.09], [0.0, 13.05, 14.63], [1.54, 3.26, 14.63], [1.54, 2.18, 16.17], [0.0, 1.09, 16.17], [0.0, 13.05, 17.7], [1.54, 3.26, 17.7], [1.54, 2.18, 19.24], [-0.0, 1.09, 19.24], [-6.15, 8.69, 20.75], [1.53, 3.26, 20.77], [1.54, 2.19, 22.35], [0.0, 1.13, 22.29], [-0.01, 12.88, 23.56], [1.55, 3.26, 23.85], [1.53, 6.3, 7.2], [-0.0, 5.48, 6.96], [-0.0, 4.35, 8.43], [1.54, 7.64, 8.47], [1.54, 6.52, 10.04], [-0.0, 5.43, 10.01], [-0.0, 4.35, 11.55], [1.54, 7.62, 11.56], [1.54, 6.53, 13.09], [0.0, 5.44, 13.09], [0.0, 4.35, 14.63], [1.54, 7.61, 14.63], [1.54, 6.53, 16.17], [0.0, 5.44, 16.17], [0.0, 4.35, 17.7], [1.54, 7.61, 17.7], [1.53, 6.53, 19.25], [-0.0, 5.44, 19.25], [-0.01, 4.36, 20.79], [1.53, 7.61, 20.79], [1.51, 6.51, 22.36], [-0.01, 5.44, 22.36], [-0.0, 4.22, 23.82], [1.52, 7.58, 23.86], [1.53, 10.65, 7.2], [-0.0, 9.83, 6.96], [-0.0, 8.7, 8.43], [-4.62, 7.64, 8.47], [1.54, 10.87, 10.04], [-0.0, 9.79, 10.01], [-0.0, 8.7, 11.55], [-4.62, 7.62, 11.56], [1.54, 10.88, 13.09], [0.0, 9.79, 13.09], [0.0, 8.7, 14.63], [-4.61, 7.61, 14.63], [1.54, 10.88, 16.17], [0.0, 9.79, 16.17], [0.0, 8.7, 17.7], [-4.61, 7.61, 17.7], [1.54, 10.87, 19.25], [-0.0, 9.79, 19.25], [-0.0, 8.7, 20.8], [-4.61, 7.6, 20.79], [1.53, 10.86, 22.37], [0.01, 9.8, 22.36], [0.02, 8.61, 23.84], [-4.62, 7.68, 23.86], [4.61, 6.3, 7.2], [3.07, 5.48, 6.96], [3.08, 4.35, 8.43], [-1.54, 3.29, 8.47], [4.61, 6.52, 10.04], [3.07, 5.43, 10.01], [3.08, 4.35, 11.55], [-1.54, 3.27, 11.56], [4.61, 6.53, 13.09], [3.08, 5.44, 13.09], [3.08, 4.35, 14.63], [-1.54, 3.26, 14.63], [4.61, 6.53, 16.17], [3.08, 5.44, 16.17], [3.08, 4.35, 17.7], [-1.54, 3.26, 17.7], [-1.54, 2.18, 19.24], [3.08, 5.44, 19.23], [3.07, 4.34, 20.75], [-1.54, 3.26, 20.78], [4.61, 6.53, 22.36], [3.06, 5.46, 22.29], [3.05, 4.15, 23.57], [-1.54, 3.23, 23.86], [0.27, 9.97, 43.42], [-0.35, 4.31, 43.41], [1.96, 2.97, 41.58], [-0.22, 12.59, 41.58], [1.37, 6.99, 42.1], [-2.79, 6.34, 42.09], [-1.21, 3.47, 41.73], [-0.81, 9.44, 41.74], [-0.63, 4.63, 40.08], [0.47, 9.59, 40.09], [3.46, 5.32, 39.8], [-3.67, 8.88, 39.8], [-1.14, 7.34, 38.1], [2.86, 8.2, 38.1], [-1.73, 11.15, 38.1], [0.09, 2.04, 38.1], [-4.42, 7.88, 38.1], [2.28, 4.95, 38.1], [-3.73, 8.93, 36.43], [3.49, 5.24, 36.43], [0.42, 9.6, 36.08], [-0.66, 4.58, 36.07], [1.93, 2.99, 34.4], [-0.22, 12.55, 34.4], [1.35, 6.8, 34.4], [-2.98, 6.39, 34.4], [-1.34, 3.53, 34.4], [-0.79, 9.3, 34.4], [-0.66, 4.58, 32.73], [0.42, 9.59, 32.73], [3.49, 5.25, 32.38], [-3.74, 8.93, 32.37], [-1.19, 7.35, 30.69], [2.85, 8.17, 30.78], [-1.75, 11.13, 30.76], [0.11, 2.08, 30.69], [-4.47, 7.91, 30.7], [2.3, 4.92, 30.69], [-3.71, 8.92, 29.02], [3.55, 5.18, 29.02], [0.45, 9.65, 28.82], [-0.68, 4.67, 28.81], [2.15, 2.88, 26.88], [-0.28, 12.59, 27.13], [1.99, 7.32, 26.98], [-2.8, 6.6, 26.65], [-0.98, 3.82, 26.95], [-0.8, 9.16, 27.25], [0.0, 5.29, 25.75], [0.34, 9.94, 25.63]], "largest_force_eV_per_A": 0.019}, "notes_on_the_results": {"warnings": ["Alone, the slab of SiC has states deep in its gap, as a face that isn't fully reconstructed does. Its bare levels, the dipole and the work may therefore be far from a real surface's, and so may the line-up where the crystals hardly bond."]}, "run_times": ["structure search with the learned potential PET-MAD and D3 (194 atoms): 633 s on 16 vCPUs (AMD EPYC).", "r²SCAN+rVV10 potentials and edges of a bulk crystal in our DFT code, 2 runs (2 to 10 atoms): 6 to 9 s each on 16 vCPUs (AMD EPYC, Intel Xeon).", "HSE06 band edges of a bulk crystal in our DFT code, 2 runs (2 to 10 atoms): 8 to 13 s each on 16 vCPUs (AMD EPYC, Intel Xeon).", "r²SCAN+rVV10 relaxation of a slab in our DFT code, 3 runs (50 to 194 atoms): 44 to 422 s each on 16 vCPUs (Intel Xeon).", "r²SCAN+rVV10 single point of a slab in our DFT code, 3 runs (50 to 194 atoms): 32 to 171 s each on 16 vCPUs (AMD EPYC, Intel Xeon)."]}